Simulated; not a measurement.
{"formula": "AgAtCl2", "space_group": "C2/m", "property": "effective masses", "method": {"name": "r²SCAN+rVV10 without spin–orbit coupling or phonons, as the bare bands' conductivity masses, averaged over each edge's carriers at 300 K", "program": "The DFT code and BoltzTraP2 26.3.1", "known_error": "We have no test on the edges of a gap that may lie between d levels, whose masses depend strongly on the functional."}, "notes": ["A carrier's mass is the harmonic mean over directions.", "The distance to the next band is the least at one k-point, among the states within 0.1 eV of the edge.", "Spin–orbit coupling on its heavy atoms can change the masses markedly.", "Coordinates of k are in the reciprocal axes of the conventional cell.", "The remaining notes are on the crystal's structure and ground state.", "Nearly all the compounds of At from which the hull is built are copies of like elements' compounds, so a missing competing phase is likelier than usual.", "Spin–orbit coupling, left out unless a result names it, is strong in At. In our r²SCAN tests it raised four astatides' formation energies by 0.2 eV per At atom, lowered KAtF₄'s by as much, and narrowed the astatides' gaps by up to 0.9 eV.", "r²SCAN+rVV10 puts Cu's and Ag's filled d levels too high, so such a compound's gap is typically 1 to 2 eV too narrow, and can close."], "caution": "Some of these results are doubtful; see the notes after them.", "values": {"electron_mass_mₑ": 0.47, "electron_masses_by_direction_mₑ": {"at 21° from the normal to the ab plane": 0.26, "along b": 0.67, "at 21° from a": 1.0}, "electron_density_of_states_mass_mₑ": 0.8, "effective_density_of_conduction_states_at_300_K_per_cm3": 1.8e+19, "conduction_bottom_at": "near k = (0.25, 0, 0.39)", "distance_to_the_next_conduction_band_eV": 3.11, "hole_mass_mₑ": 0.86, "hole_masses_by_direction_mₑ": {"along b": 0.34, "at 11° from the normal to the bc plane": 2.8, "at 11° from c": 5.2}, "hole_density_of_states_mass_mₑ": 1.6, "effective_density_of_valence_states_at_300_K_per_cm3": 5.1e+19, "valence_top_at": "zone-boundary point k = (0, 0, 0.5)", "distance_to_the_next_valence_band_eV": 0.46}, "structure": {"cell": {"a": 7.157, "b": 4.142, "c": 7.563, "beta": 91.59}, "sites": [["Ag", "2a", 0, 0, 0], ["At", "2d", 0, 0.5, 0.5], ["Cl", "4i", 0.339, 0, 0.1789]], "relaxed_in": "r²SCAN+rVV10", "starting_structure": "a guess, made by putting other elements into another crystal's structure, with its cell estimated from like compounds, by learned potentials and a fit to DFT's volumes"}, "ground_state": {"method": "r²SCAN+rVV10", "program": "dft", "energy_above_hull_meV_per_atom": 29, "magnetic_order": "none"}, "notes_on_the_results": {"notes": ["With spin–orbit coupling the valence top is at Γ, so the holes' masses may differ from these.", "The gap of these bands, 0.66 eV, is well under HSE06's with spin–orbit coupling, 1.32, so a light band's mass is probably too light."]}, "run_times": {"this_property": ["r²SCAN+rVV10 single point with band energies, 3 runs (4 atoms, 192 k-points): from 25 s (bands at 141 k-points) to 37 s (bands at 275 k-points) on 4 vCPUs (Intel Xeon), summing to 98 s.", "r²SCAN+rVV10 single point with band energies, 2 runs (4 atoms, 192 k-points, bands at 320 k-points): 8 to 11 s each on 16 vCPUs (Intel Xeon).", "BoltzTraP2, band interpolation and Boltzmann transport (4 atoms, 2 bands, 639 irreducible k-points): 12 s on 4 vCPUs (AMD EPYC).", "Together these used 12 vCPU-minutes."]}}